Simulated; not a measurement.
{"property": "energy of slip along a plane", "host": "Ta", "host_structure": "bcc", "slip": "slip by 1/2[1 -1 1] on (1 1 0)", "condition": "−2% of biaxial strain", "series": ["The slip by 1/2[1 -1 1] on (1 1 0) in bcc Ta, by biaxial strain"], "definition": "It's the generalised stacking-fault energy: the excess over the perfect crystal, for each unit of area, as the crystal above a plane slips on that below. Its highest value is the unstable fault energy, and isn't a dislocation's Peierls barrier. On the straight path the atoms and the cell relax only along the normal. Its second half mirrors its first. No atom relaxes along the vector, and the plane keeps its smallest cell, so a lower route may exist. The strain lies in the fault's plane, and the crystal is free along the normal.", "method": "r²SCAN, with plane waves and PAW, in a leaning periodic cell of 9 atoms with no vacuum, and one slip plane in its 21 Å. The learned potential PET-MAD mapped 121 shifts, up to 1.0 Å to either side of the straight path, in the unstrained neutral crystal. It found no route over 4% lower, and r²SCAN's top fell by under 2% when it was shaken and freed sideways. The plane waves faded out smoothly about a cutoff of 330 eV, with Gaussian smearing of 0.2 eV, and energies are taken to zero width. It was relaxed on 16×16×2 (generalised) k-points, and its energy is on 31×31×4 (generalised). The DFT code's search for lower electronic states ran on each final structure, and included magnetic ones. PBEsol, RPBE and LDA repeated the highest points as single points on r²SCAN's structures, at 300, 300 and 300 eV. The structures were scaled by 0.993 for PBEsol, 1.010 for RPBE and 0.984 for LDA, which brings the pure host to that functional's own volume. There is no spin–orbit coupling, and no vibration or temperature. Neighbours are listed out to 3.49 Å, or to 1.22 times the nearest one's distance if that is more.", "known_errors": "The energy of slip hasn't been checked against measurements. Cells half as long again moved six curves' tops by 0.3% on average. A search on a wider grid, with about four times the points, found no lower unbroken path for any of 20 curves drawn at random. The effect of strain or of carriers hasn't been checked against measurements.", "geometry_r2SCAN": {"vector_in_the_printed_cells_ang": [0.935, -2.645, 0.0], "its_length_ang": 2.805, "gap_between_the_atomic_planes_ang": 2.387}, "straight_path": {"highest_energy_mJ_per_m2": {"r2SCAN": 742, "PBEsol": 744, "RPBE": 680, "LDA": 746}, "agreement": "The methods agree on the sign. They span 66, or 9% of their mean size.", "its_share_of_the_vector": 0.5, "steepest_slope_r2SCAN_GPa": 8.44, "curve_r2SCAN": {"share_of_the_vector": [0.1, 0.2, 0.3, 0.4, 0.5], "energy_mJ_per_m2": [124, 354, 567, 701, 742], "restoring_stress_GPa": [7.71, 8.44, 6.48, 3.04, 0.0], "expansion_along_the_normal_ang": [0.02, 0.04, 0.08, 0.12, 0.13], "shortest_distance_across_the_plane_ang": ["Ta–Ta 2.83", "Ta–Ta 2.81", "Ta–Ta 2.82", "Ta–Ta 2.85", "Ta–Ta 2.88"]}, "at_the_highest_point_r2SCAN": {"on_the_coarser_mesh_mJ_per_m2": 740, "nearest_inequivalent_atoms": [{"element": "Ta", "height_ang": -3.66, "neighbours_ang": "4 Ta at 2.805, 2 Ta at 2.869, 2 Ta at 2.893, 2 Ta at 3.239, 2 Ta at 3.295, 2 Ta at 3.316", "bader_charge_e": 0.03}, {"element": "Ta", "height_ang": -1.26, "neighbours_ang": "4 Ta at 2.805, 2 Ta at 2.883, 2 Ta at 2.893, 2 Ta at 3.239, 2 Ta at 3.316", "bader_charge_e": -0.03}], "cell_ang": [[2.805, 0.0, 0.0], [-0.935, 2.645, 0.0], [-1.402, 0.0, 21.613]], "atoms_ang": ["Ta 0.935 1.322 1.124", "Ta 0.000 0.000 3.515", "Ta 0.935 1.322 5.884", "Ta 0.000 0.000 8.282", "Ta 1.402 0.000 10.801", "Ta -0.467 1.322 13.199", "Ta 1.402 0.000 15.567", "Ta -0.467 1.322 17.959", "Ta 1.402 0.000 20.348"]}}, "perfect_crystal_r2SCAN": {"space_group": "Im-3m (229)", "unstrained_cell_to_which_the_indices_refer": {"a_ang": 3.305, "b_ang": 3.305, "c_ang": 3.305, "alpha": 90.0, "beta": 90.0, "gamma": 90.0}, "bulk_modulus_at_fixed_shape_and_sites_GPa": 200, "stress_xx_yy_zz_GPa_tension_positive": [-6.3, -6.1, 0.0], "atoms": [{"element": "Ta", "neighbours_ang": "4 Ta at 2.805, 4 Ta at 2.885, 2 Ta at 3.239, 4 Ta at 3.308", "bader_charge_e": 0.0}]}, "run_times": ["r²SCAN relaxation of the perfect crystal, in the DFT code (1 atoms): 18 s on 8 vCPUs (AMD EPYC).", "a search of paths of slip on the learned potential PET-MAD (6 atoms): 18 s on 16 vCPUs (AMD EPYC).", "r²SCAN single points of the perfect crystal, in the DFT code (9 atoms): 248 s on 8 vCPUs (AMD EPYC).", "r²SCAN relaxations and single points along a slip, in the DFT code, 2 runs (9 atoms): 944 to 1,151 s each on 16 vCPUs (AMD EPYC, Intel Xeon).", "PBEsol search for the perfect crystal's volume, in the DFT code (1 atoms): 7 s on 8 vCPUs (AMD EPYC).", "PBEsol single points on r²SCAN's structures, in the DFT code (9 atoms): 303 s on 16 vCPUs (Intel Xeon).", "RPBE search for the perfect crystal's volume, in the DFT code (1 atoms): 6 s on 8 vCPUs (AMD EPYC).", "RPBE single points on r²SCAN's structures, in the DFT code (9 atoms): 387 s on 16 vCPUs (Intel Xeon).", "LDA search for the perfect crystal's volume, in the DFT code (1 atoms): 16 s on 8 vCPUs (Intel Xeon).", "LDA single points on r²SCAN's structures, in the DFT code (9 atoms): 185 s on 16 vCPUs (AMD EPYC 9755)."]}